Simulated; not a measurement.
{"material": "Fm-3m HoS(100) on I4/mmm K₂UO₄(001)", "family": "metals on semiconductors and insulators", "design": {"substrate": "K2UO4", "film": "HoS", "fit": 1}, "method": "One abrupt interface between two stoichiometric slabs in vacuum, at 0 K, with the film strained to the substrate. Indices are on the axes of each space group's standard setting. Each crystal was relaxed beforehand in r²SCAN+rVV10 in VASP. The learned potential PET-MAD ranked its faces and endings, and with D3 chose the arrangement, and but for magnetic metals and some other magnets set the film's thinning and inner displacements and each slab's far face, which DFT holds as they are. r²SCAN+rVV10 in our DFT code (PAW, 480 eV, dipole correction) relaxed up to 6 Å on each side of the interface, and the same atoms of each slab alone, for up to three pairs of endings. The values are those of the pair with the highest work of separation less the cost of its two cuts, which is the potential's less what the bare slabs gain in DFT. Band edges are those of the unstrained bulk crystals in HSE06, plus any spin–orbit shift from r²SCAN in VASP, lined up by the atoms' potentials in each slab's middle, and followed to the interface along any field there.", "check_against_measurements": {"summary": "The barriers were compared with published measurements on 249 pairs, whatever face was measured and with a pair's two barriers related by its measured gap, and were 0.45 eV off for electrons and 0.53 for holes (root mean square), with the largest misses on wide gaps. Their differences between two substrates under one metal beat predicting none, though for electrons only narrowly without the gaps of over 5 eV, but those between two metals on one substrate didn't: they were 0.44 eV off against 0.38, though 70% of those measured at 0.2 eV or more had the right sign. The works were compared with those of 62 pairs, mostly from liquid drops on ceramics or glass and then raised by 28% (the median by which the solid metals' calculated surface energies exceed their liquids' measured surface tensions), and were 0.76 J/m² too high on average, most of all on nitrides, SiC and diamond, and their differences were worse than predicting none (1.04 against 0.54 J/m²). The dipole is unchecked. Where two metals' barriers were calculated to differ by 0.65 eV or more, the measured difference was typically a third of that, so a ranking of metals is the calculation's, and may not hold in real contacts. The 25 electron barriers that were calculated at 0.6 eV or less, with 1.5 eV or more for holes, were 0.5 eV too low on average. About a fifth of the library was added after this comparison: most of its magnets, ordered alloys and semimetals, every crystal of over 24 atoms, and those with Pr, Nd or a noble gas. Eleven electron barriers with those metals, seven of them Cr's, were then 0.77 eV off, or 0.43 without Cr on BN, which was 2.2 eV too low. Three more were stopped unfinished.", "properties": {"electron barrier": {"bar": "missed, with an error in a change of substrate of 0.63 eV, against a bar of 0.40 and 1.31 for predicting no change", "least_change_taken_as_resolved": "0.65 eV"}, "hole barrier": {"bar": "missed, with an error in a change of substrate of 0.80 eV, against a bar of 0.40 and 1.71 for predicting no change", "least_change_taken_as_resolved": "0.8 eV"}}, "failed": {"a barrier's change between two metals on one substrate": "an error of 0.44 eV, against a bar of 0.40 and 0.38 for predicting no change", "work of separation": "an error in a change of 1.04 J/m², against a bar of 0.45 and 0.54 for predicting no change"}}, "warnings": ["The 4f electrons of Ho are held in the core, as for a trivalent atom, by pslibrary's PAW files with an added f projector that was set by agreement with VASP.", "Nothing tests how far the two crystals would react in time, or whether this interface could be grown. Other faces, endings or oxygen contents can give very different values."], "caution": "Some of these results are doubtful; see the notes after them.", "substrate": {"formula": "K2UO4", "space_group": "I4/mmm", "lattice_lengths_A": [4.313, 4.313, 13.158], "face": "(001)", "cells_in_the_ending": 1, "outer_planes_before_relaxing": "KO, UO₂ at 2.0 Å", "on_the_relaxed_bare_face": "each element's outermost atom lies at a depth of 0.0 Å for K, 0.1 Å for O and 2.0 Å for U", "hse06_gap_eV": 3.28, "r2scan_rvv10_gap_without_spin_orbit_coupling_eV": 2.23, "spin_orbit_coupling_included": true, "bare_ionisation_energy_eV": 4.66, "bare_electron_affinity_eV": 1.38}, "film": {"formula": "HoS", "space_group": "Fm-3m", "lattice_lengths_A": [5.457, 5.457, 5.457], "face": "(100)", "cells_in_the_ending": 1, "outer_planes_before_relaxing": "HoS, HoS at 2.7 Å", "on_the_relaxed_bare_face": "each element's outermost atom lies at a depth of 0.0 Å for S and 0.4 Å for Ho", "note": "The lattice lengths are the unstrained crystal's, and the bare levels the strained film's.", "bare_work_function_eV": 2.33}, "fit": "5 cells of HoS(100) on 4 of K₂UO₄(001), with [031] along [010], in 74.4 Å² and 134 atoms; the film is strained by +0.0% and +0.0% in the plane and +0.2% along its normal", "values": {"electron_barrier_eV": 0.62, "hole_barrier_eV": 2.67, "work_of_separation_J_per_m2": 0.78, "shortest_distance_across_A": 2.11, "interface_dipole_eV": 0.33}, "standard_errors": {}, "definitions": {"electron_barrier_eV": "The substrate's conduction edge less the Fermi level.", "hole_barrier_eV": "The Fermi level less the substrate's valence edge.", "work_of_separation_J_per_m2": "The energy to part the interface into two relaxed slabs, with the film still strained.", "shortest_distance_across_A": "The shortest distance between an atom of the substrate and one of the film.", "interface_dipole_eV": "How far joining raises the film's levels against the substrate's, from where a common vacuum level puts them."}, "search": ["the learned potential PET-MAD, with D3's dispersion, relaxed 32 placings, and has a work of separation of 0.82 J/m² for this one", "K₂UO₄ ends, before relaxing and in one cell of its face, in KO, UO₂ at 2.0 Å", "HoS ends, before relaxing and in one cell of its face, in HoS, HoS at 2.7 Å", "the potential has no spin, and was given Y in place of Ho"], "other_endings": [], "bonding": "shortest distance across 2.11 Å (Ho–O, the film's atom first); contacts within 1.17 times their covalent radii and 0.7 Å of both atoms' shortest: Ho–O 5.4 per nm² at 2.11 Å, S–K 6.7 per nm² at 2.98–3.38 Å, Ho–K 1.3 per nm² at 3.04 Å", "structure": {"cell_A": [[8.626, 0.0, 0.0], [0.0, 8.626, 0.0], [0.0, 0.0, 44.8]], "symbols": "K O U O O O K K O U O O O K K O U O O O K K O U O O O K K O U O O O K K O U O O O K K O U O O O K K O U O O O K K O U O O O K K O U O O O K K O U O O O K K O U O O O K Ho S Ho S Ho S Ho S Ho S Ho S Ho S Ho S Ho S Ho S Ho S Ho S Ho S Ho S Ho S Ho S Ho S Ho S Ho S Ho S Ho S Ho S Ho S Ho S Ho S", "substrate_atoms": 84, "positions_from_the_learned_potential_A": [[2.15, 2.16, 6.99], [4.31, 4.32, 7.04], [4.31, 4.32, 8.95], [2.15, 4.31, 8.94], [4.3, 2.16, 8.95], [4.31, 4.32, 10.88], [2.16, 2.16, 10.95], [4.31, 4.31, 13.5], [2.16, 2.16, 13.56], [2.16, 2.16, 15.5], [4.31, 2.16, 15.5], [2.16, 4.31, 15.5], [2.16, 2.16, 17.43], [0.0, 0.0, 17.49], [2.16, 2.15, 19.99], [4.26, 4.07, 20.15], [8.55, 0.07, 22.08], [2.08, 0.02, 22.35], [0.04, 2.23, 22.35], [8.04, 0.02, 24.24], [2.16, 2.15, 23.91], [2.15, 6.47, 6.99], [4.31, 0.01, 7.04], [4.31, 0.0, 8.95], [2.15, 0.0, 8.94], [4.3, 6.47, 8.95], [4.31, 0.0, 10.88], [2.16, 6.48, 10.95], [4.31, 8.63, 13.5], [2.16, 6.47, 13.56], [2.16, 6.47, 15.5], [4.31, 6.47, 15.5], [2.16, 8.63, 15.5], [2.16, 6.47, 17.43], [0.0, 4.31, 17.49], [2.16, 6.48, 19.97], [4.07, 0.06, 20.15], [0.08, 4.38, 22.08], [2.24, 4.27, 22.34], [0.02, 6.55, 21.92], [0.04, 4.89, 24.23], [2.16, 6.46, 23.75], [6.47, 2.16, 6.99], [8.62, 4.32, 7.04], [8.62, 4.32, 8.95], [6.46, 4.31, 8.94], [8.62, 2.16, 8.95], [8.62, 4.32, 10.88], [6.47, 2.16, 10.95], [8.63, 4.31, 13.5], [6.47, 2.16, 13.56], [6.47, 2.16, 15.5], [8.63, 2.16, 15.5], [6.47, 4.31, 15.5], [6.47, 2.16, 17.43], [4.31, 0.0, 17.49], [6.48, 2.15, 19.97], [0.23, 4.24, 20.15], [4.24, 8.54, 22.08], [6.39, 0.01, 21.91], [4.28, 2.07, 22.35], [4.29, 8.03, 24.23], [6.47, 2.15, 23.75], [6.47, 6.47, 6.99], [8.62, 0.01, 7.04], [8.62, 0.0, 8.95], [6.46, 0.0, 8.94], [8.62, 6.47, 8.95], [8.62, 0.0, 10.88], [6.47, 6.48, 10.95], [8.63, 8.63, 13.5], [6.47, 6.47, 13.56], [6.47, 6.47, 15.5], [8.63, 6.47, 15.5], [6.47, 8.63, 15.5], [6.47, 6.47, 17.43], [4.31, 4.31, 17.49], [6.48, 6.45, 19.98], [0.08, 0.23, 20.16], [4.4, 4.23, 22.08], [6.56, 4.29, 21.92], [4.3, 6.38, 21.92], [4.9, 4.27, 24.23], [6.47, 6.46, 23.67], [3.89, 7.32, 37.5], [3.03, 4.74, 37.81], [3.03, 4.73, 34.94], [3.89, 7.32, 34.86], [3.89, 7.32, 32.15], [3.03, 4.73, 32.15], [3.01, 4.72, 29.42], [3.9, 7.33, 29.29], [4.0, 7.51, 26.27], [2.91, 4.81, 26.62], [5.62, 3.87, 37.5], [4.75, 1.28, 37.81], [4.75, 1.28, 34.94], [5.61, 3.87, 34.86], [5.61, 3.87, 32.15], [4.75, 1.28, 32.15], [4.74, 1.3, 29.42], [5.61, 3.89, 29.29], [5.42, 3.98, 26.27], [4.82, 1.4, 26.62], [0.44, 5.6, 37.5], [8.2, 3.01, 37.81], [8.2, 3.01, 34.94], [0.44, 5.6, 34.86], [0.44, 5.6, 32.15], [8.2, 3.01, 32.15], [8.21, 2.99, 29.42], [0.42, 5.59, 29.29], [0.32, 5.41, 26.27], [8.12, 2.89, 26.62], [2.16, 2.15, 37.5], [1.3, 8.19, 37.81], [1.3, 8.18, 34.94], [2.16, 2.15, 34.86], [2.16, 2.15, 32.15], [1.3, 8.18, 32.15], [1.32, 8.19, 29.42], [2.16, 2.15, 29.52], [2.16, 2.15, 26.97], [1.41, 8.11, 26.62], [7.34, 0.42, 37.5], [6.48, 6.46, 37.81], [6.48, 6.46, 34.94], [7.34, 0.42, 34.86], [7.34, 0.42, 32.15], [6.48, 6.46, 32.15], [6.48, 6.46, 29.46], [7.34, 0.41, 29.29], [7.52, 0.3, 26.28], [6.47, 6.46, 26.68]], "relaxed_positions_A": [[2.15, 2.16, 6.99], [4.31, 4.32, 7.04], [4.31, 4.32, 8.95], [2.15, 4.31, 8.94], [4.3, 2.16, 8.95], [4.31, 4.32, 10.88], [2.16, 2.16, 10.95], [4.31, 4.31, 13.5], [2.16, 2.16, 13.56], [2.16, 2.16, 15.5], [4.31, 2.16, 15.5], [2.16, 4.31, 15.5], [2.16, 2.16, 17.43], [0.0, 0.0, 17.49], [2.16, 2.15, 20.06], [4.27, 4.08, 20.18], [8.54, 0.07, 22.12], [2.08, 0.03, 22.33], [0.04, 2.23, 22.33], [8.04, 0.06, 24.27], [2.16, 2.15, 23.93], [2.15, 6.47, 6.99], [4.31, 0.01, 7.04], [4.31, 0.0, 8.95], [2.15, 0.0, 8.94], [4.3, 6.47, 8.95], [4.31, 0.0, 10.88], [2.16, 6.48, 10.95], [4.31, 8.63, 13.5], [2.16, 6.47, 13.56], [2.16, 6.47, 15.5], [4.31, 6.47, 15.5], [2.16, 8.63, 15.5], [2.16, 6.47, 17.43], [0.0, 4.31, 17.49], [2.16, 6.47, 20.02], [4.09, 0.05, 20.18], [0.08, 4.39, 22.12], [2.24, 4.27, 22.33], [0.02, 6.55, 21.94], [0.07, 4.9, 24.27], [2.16, 6.46, 23.75], [6.47, 2.16, 6.99], [8.62, 4.32, 7.04], [8.62, 4.32, 8.95], [6.46, 4.31, 8.94], [8.62, 2.16, 8.95], [8.62, 4.32, 10.88], [6.47, 2.16, 10.95], [8.63, 4.31, 13.5], [6.47, 2.16, 13.56], [6.47, 2.16, 15.5], [8.63, 2.16, 15.5], [6.47, 4.31, 15.5], [6.47, 2.16, 17.43], [4.31, 0.0, 17.49], [6.48, 2.15, 20.02], [0.22, 4.25, 20.18], [4.24, 8.53, 22.12], [6.39, 0.01, 21.94], [4.28, 2.07, 22.33], [4.25, 8.03, 24.27], [6.47, 2.15, 23.75], [6.47, 6.47, 6.99], [8.62, 0.01, 7.04], [8.62, 0.0, 8.95], [6.46, 0.0, 8.94], [8.62, 6.47, 8.95], [8.62, 0.0, 10.88], [6.47, 6.48, 10.95], [8.63, 8.63, 13.5], [6.47, 6.47, 13.56], [6.47, 6.47, 15.5], [8.63, 6.47, 15.5], [6.47, 8.63, 15.5], [6.47, 6.47, 17.43], [4.31, 4.31, 17.49], [6.47, 6.46, 20.03], [0.06, 0.21, 20.18], [4.4, 4.23, 22.12], [6.56, 4.29, 21.94], [4.3, 6.38, 21.94], [4.91, 4.24, 24.27], [6.47, 6.46, 23.67], [3.89, 7.32, 37.45], [3.02, 4.74, 37.77], [3.02, 4.73, 34.89], [3.88, 7.32, 34.82], [3.89, 7.32, 32.1], [3.02, 4.74, 32.1], [2.98, 4.71, 29.36], [3.9, 7.32, 29.3], [4.0, 7.53, 26.3], [2.91, 4.81, 26.61], [5.61, 3.87, 37.45], [4.75, 1.29, 37.77], [4.75, 1.28, 34.89], [5.61, 3.87, 34.82], [5.61, 3.87, 32.1], [4.75, 1.29, 32.1], [4.72, 1.32, 29.36], [5.61, 3.89, 29.3], [5.4, 3.99, 26.3], [4.82, 1.4, 26.61], [0.44, 5.6, 37.45], [8.2, 3.01, 37.77], [8.2, 3.01, 34.89], [0.43, 5.6, 34.82], [0.44, 5.6, 32.1], [8.2, 3.01, 32.1], [8.23, 2.97, 29.36], [0.42, 5.6, 29.3], [0.32, 5.39, 26.3], [8.13, 2.9, 26.61], [2.16, 2.15, 37.45], [1.3, 8.19, 37.77], [1.3, 8.19, 34.89], [2.16, 2.15, 34.82], [2.16, 2.15, 32.1], [1.3, 8.19, 32.1], [1.34, 8.22, 29.36], [2.16, 2.15, 29.5], [2.16, 2.15, 26.97], [1.41, 8.11, 26.61], [7.34, 0.42, 37.45], [6.47, 6.46, 37.77], [6.47, 6.46, 34.89], [7.33, 0.42, 34.82], [7.34, 0.42, 32.1], [6.47, 6.46, 32.1], [6.47, 6.46, 29.4], [7.34, 0.41, 29.3], [7.54, 0.31, 26.3], [6.47, 6.46, 26.66]], "largest_force_eV_per_A": 0.02}, "notes_on_the_results": {"known_limit": "Against measurements of liquid metals on crystals with a gap, this method's works of separation did worse than predicting no change. They are those of ideal, clean faces, and can be many times the measured ones, above all on diamond, SiC and nitrides. Where our DFT code holds a lanthanide's 4f shell in the core, it uses pslibrary's PAW files with an added f projector. That projector was set by agreement with VASP, so a repeat in VASP isn't wholly independent. ", "warnings": ["The slab of K₂UO₄ carries a field, by which its levels are put 0.12 eV lower at the interface than in its middle. The values are less sure for that."]}, "run_times": ["structure search with the learned potential PET-MAD and D3 (134 atoms): 203 s on 16 vCPUs (AMD EPYC).", "r²SCAN+rVV10 potentials and edges of a bulk crystal in our DFT code (7 atoms): 7 s on 16 vCPUs (AMD EPYC).", "HSE06 band edges of a bulk crystal in our DFT code (7 atoms): 39 s on 16 vCPUs (AMD EPYC).", "r²SCAN+rVV10 relaxation of a slab in our DFT code, 2 runs (84 to 134 atoms): 323 to 2,477 s each on 16 vCPUs (Intel Xeon).", "r²SCAN+rVV10 single point of a slab in our DFT code, 2 runs (84 to 134 atoms): 540 to 2,891 s each on 16 vCPUs (Intel Xeon).", "r²SCAN+rVV10 relaxation of a slab in our DFT code (50 atoms): 37 s on 16 vCPUs (Intel Xeon).", "r²SCAN+rVV10 single point of a slab in our DFT code (50 atoms): 39 s on 16 vCPUs (Intel Xeon)."]}